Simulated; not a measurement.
{"formula": "Ca2Au3Si", "space_group": "Cm", "property": "orbital make-up of the electronic states", "method": {"name": "r²SCAN, with Löwdin's projections of the states", "program": "our DFT code", "known_error": "In our tests on 61 crystals, our DFT code and VASP agreed within 0.05 eV on a centre and 1 point on a share nine times in ten, but another choice of orbitals often changes a share by 10 to 60% of itself, and typically moves a centre by 0.1 eV, or by 0.3 for an early metal's d and 0.7 for a metal's p."}, "notes": ["Our DFT code projects the states on free atoms' orbitals, made orthogonal by Löwdin's method, and our own script averages over energy, so counts and shares are approximate.", "A shell's centre is the mean energy of the middle 80% of its filled states, over all its element's atoms, and its marks are the means around their 10% and 90% points. Its count includes its share of the bonds, so a formally empty shell has one too.", "Energies are from the Fermi level, and states are counted down to −12 eV, or −17 for Si 3p. A shell may have gaps between its marks, so its centre is a mean and needn't be a level. Weight in a distant band can pull a mark far out, and the centre too.", "Densities of states are of both spins, and are converged to about 5%, except beside narrow peaks and in dips. Those at the Fermi level are averaged over about 0.1 eV, so beside a steep edge they take in its tail.", "The rest of the states lies in shells that aren't named, such as most elements' outer s, or in no orbital, as between the atoms. Most metals' empty p shells aren't projected on, so their neighbours' counts and shares take in part of that weight.", "The empty d shell of Ca is projected on for the shares, and not for the counts.", "The d shell of Ca is wide enough to take in part of the neighbours' states, so its weight at the Fermi level can be too high.", "These states are calculated without spin–orbit coupling, which would split Au 5d."], "caution": "The crystal's structure or ground state is in some doubt; see the notes after the results.", "structure": {"cell": {"a": 10.624, "b": 4.505, "c": 7.269, "beta": 132.93}, "sites": [["Ca", "2a", 0, 0, 0], ["Ca", "2a", 0.0984, 0, 0.581], ["Au", "2a", 0.3619, 0, 0.1546], ["Au", "2a", 0.424, 0, 0.6424], ["Au", "2a", 0.7145, 0, 0.386], ["Si", "2a", 0.7291, 0, 0.0433]], "relaxed_in": "r²SCAN", "starting_structure": "a guess, made by putting other elements into another crystal's structure, and relaxing or resizing it with learned potentials"}, "values": {"filled_shells": {"Au 5d": {"electrons_per_atom": 9.7, "centre_eV": -4.82, "lower_mark_eV": -5.9, "upper_mark_eV": -3.4}, "Si 3p": {"electrons_per_atom": 3.6, "centre_eV": -3.06, "lower_mark_eV": -6.3, "upper_mark_eV": -0.4}}, "states_at_the_fermi_level_per_eV_per_atom": 0.38, "mean_states_per_eV_per_atom_in_ranges_from_the_fermi_level": {"−1.5 to 0 eV": 0.39, "−0.3 to 0 eV": 0.36, "0 to 0.3 eV": 0.38, "0 to 1.5 eV": 0.34}, "shares_at_the_fermi_level_percent": {"Si 3p": 28, "Ca 3d": 27, "Au 5d": 10, "the rest": 35}, "states_at_the_fermi_level_per_eV_per_atom_of_its_element": {"Ca 3d": 0.31, "Au 5d": 0.075, "Si 3p": 0.64}}, "ground_state": {"method": "r²SCAN", "program": "our DFT code", "energy_above_hull_meV_per_atom": 0, "magnetic_order": "none"}, "notes_on_the_results": {"notes": ["Within 1.5 eV of the Fermi level the density of states, per eV and atom and averaged over about 0.1 eV, is highest (0.54) at −0.65 eV. Within 1.5 eV of the Fermi level it is lowest (0.17) at the lower end of that range.", "The remaining notes are on the crystal's structure and ground state.", "Learned potentials relaxed some other structures of this formula and put them higher, and DFT didn't calculate them, so one may still be lower."]}, "run_times": {"this_property": ["Our DFT code, r²SCAN single point with density of states, 2 runs (6 atoms, 9×9×9 k-mesh, 17×17×17 k-mesh for the density of states): 57 to 67 s each on 16 vCPUs (AMD EPYC).", "Of these, the runs added for the analysis of the shells (methods run: r²SCAN) used 15 vCPU-minutes.", "Of these, the runs added for the analysis of the Fermi level (methods run: r²SCAN) used 18 vCPU-minutes.", "A calculation may also rest on runs that weren't added for it."]}}